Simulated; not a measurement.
{"material": "Pm-3m LaAlO₃(110) on C2/c Y₂GeO₅(20-1)", "family": "junctions of semiconductors and insulators", "design": {"substrate": "Y2GeO5", "film": "LaAlO3 Pm-3m", "fit": 1}, "method": "One abrupt interface between two stoichiometric slabs in vacuum, at 0 K, with the film strained to the substrate. Indices are on the axes of each space group's standard setting. Each crystal was relaxed beforehand in r²SCAN+rVV10 in VASP. The learned potential PET-MAD ranked its faces and endings, and with D3 chose the arrangement, and but for magnetic metals and some other magnets set the film's thinning and inner displacements and each slab's far face, which DFT holds as they are. r²SCAN+rVV10 in our DFT code (PAW, 480 eV, dipole correction) relaxed up to 6 Å on each side of the interface, and the same atoms of each slab alone, for up to three pairs of endings. The values are those of the pair with the highest work of separation less the cost of its two cuts, which is the potential's less what the bare slabs gain in DFT. Band edges are those of the unstrained bulk crystals in HSE06, plus any spin–orbit shift from r²SCAN in VASP, lined up by the atoms' potentials in each slab's middle, and followed to the interface along any field there.", "check_against_measurements": {"summary": "The valence offsets were compared with published measurements on 103 pairs, whatever face was measured, and the conduction offsets on 40, many of them derived from measured gaps. They were 0.91 and 0.93 eV off (root mean square). Half of the valence offsets were within 0.38 eV, but 19 missed by over 1 eV, and the worst by 3.9 eV. Sorted afterwards, those with a face that is said to be made neutral by a partly filled plane, or with a warning of a field, did no better than predicting no change, and those with a gap of over 6 eV were about 1.2 eV off. The work and the dipole are unchecked. About a fifth of the library was added after this comparison: most of its magnets, ordered alloys and semimetals, every crystal of over 24 atoms, and those with Pr, Nd or a noble gas.", "properties": {"valence offset": {"bar": "missed, with a mean error in a change of 0.92 eV, against a bar of 0.35 and 1.76 for predicting no change", "least_change_taken_as_resolved": "0.95 eV"}, "conduction offset": {"bar": "missed, with a mean error in a change of 0.70 eV, against a bar of 0.35 and 1.42 for predicting no change", "least_change_taken_as_resolved": "0.95 eV"}}}, "known_limit": "Our DFT code often warns that a k-mesh, which is shifted off Γ, lacks the crystal's symmetry. For 107 bulk crystals with that warning, the HSE06 gaps were within 0.1 eV of VASP's. Its effect on the slabs is untested.", "warnings": ["Only those faces of Y₂GeO₅ that have small cells were tried, so it may have one of lower energy.", "Nothing tests how far the two crystals would react in time, or whether this interface could be grown. Other faces, endings or oxygen contents can give very different values."], "caution": "Some of these results are doubtful; see the notes after them.", "substrate": {"formula": "Y2GeO5", "space_group": "C2/c", "lattice_lengths_A": [14.874, 6.804, 10.409], "face": "(20-1)", "cells_in_the_ending": 1, "outer_planes_before_relaxing": "O, YO at 1.2 Å, YGeO at 1.5 Å, O₂ at 1.8 Å", "on_the_relaxed_bare_face": "each element's outermost atom lies at a depth of 0.0 Å for O, 1.1 Å for Y and 1.2 Å for Ge", "hse06_gap_eV": 5.86, "r2scan_rvv10_gap_without_spin_orbit_coupling_eV": 4.73, "spin_orbit_coupling_included": true, "bare_ionisation_energy_eV": 7.55, "bare_electron_affinity_eV": 1.69}, "film": {"formula": "LaAlO3", "space_group": "Pm-3m", "lattice_lengths_A": [3.775, 3.775, 3.775], "face": "(110)", "cells_in_the_ending": 1, "outer_planes_before_relaxing": "O, LaAlO at 1.3 Å, O₂ at 2.7 Å (the cut goes through a plane of O₂, and leaves it partly filled, with O)", "on_the_relaxed_bare_face": "each element's outermost atom lies at a depth of 0.0 Å for O, 0.9 Å for La and 1.1 Å for Al", "note": "The lattice lengths are the unstrained crystal's, and the bare levels the strained film's.", "hse06_gap_eV": 4.87, "r2scan_rvv10_gap_without_spin_orbit_coupling_eV": 4.0, "spin_orbit_coupling_included": true, "bare_ionisation_energy_eV": 7.38, "bare_electron_affinity_eV": 2.51}, "fit": "6 cells of LaAlO₃(110) on 2 of Y₂GeO₅(20-1), with [1-11] along [010], in 123.1 Å² and 370 atoms; the film is strained by +4.1% and −2.2% in the plane and −0.1% along its normal", "values": {"valence_offset_eV": -0.11, "conduction_offset_eV": -1.11, "work_of_separation_J_per_m2": 1.71, "shortest_distance_across_A": 1.84, "interface_dipole_eV": -0.29, "alignment": "between types I and II, as the two valence edges are nearly level"}, "standard_errors": {}, "definitions": {"valence_offset_eV": "The film's valence edge less the substrate's.", "conduction_offset_eV": "The film's conduction edge less the substrate's.", "work_of_separation_J_per_m2": "The energy to part the interface into two relaxed slabs, with the film still strained.", "shortest_distance_across_A": "The shortest distance between an atom of the substrate and one of the film.", "interface_dipole_eV": "How far joining raises the film's levels against the substrate's, from where a common vacuum level puts them."}, "search": ["the learned potential PET-MAD, with D3's dispersion, relaxed 32 placings, and has a work of separation of 1.78 J/m² for this one", "Y₂GeO₅ ends, before relaxing and in one cell of its face, in O, YO at 1.2 Å, YGeO at 1.5 Å, O₂ at 1.8 Å", "LaAlO₃ ends, before relaxing and in one cell of its face, in O, LaAlO at 1.3 Å, O₂ at 2.7 Å (the cut goes through a plane of O₂, and leaves it partly filled, with O)"], "other_endings": [], "bonding": "shortest distance across 1.84 Å (Al–O, the film's atom first); contacts within 1.17 times their covalent radii and 0.7 Å of both atoms' shortest: Al–O 2.4 per nm² at 1.84–2.02 Å, O–Ge 0.8 per nm² at 1.84 Å, O–Y 7.3 per nm² at 2.13–2.76 Å, La–O 6.5 per nm² at 2.45–3.03 Å", "structure": {"cell_A": [[6.804, 0.0, 0.0], [0.0, 18.089, 0.0], [0.0, 0.0, 50.4]], "symbols": "O O Y O Y Ge O O O O Ge Y O Y O O O O Y O Y Ge O O O O Ge Y O Y O O O O Y O Y Ge O O O O Ge Y O Y O O O O Y O Y Ge O O O O Ge Y O Y O O O O Y O Y Ge O O O O Ge Y O Y O O O O Y O Y Ge O O O O Ge Y O Y O O O O Y O Y Ge O O O O Ge Y O Y O O O O Y O Y Ge O O O O Ge Y O Y O O O O Y O Y Ge O O O O Ge Y O Y O O O O Y O Y Ge O O O O Ge Y O Y O O O La Al O O O La Al O O O La Al O O O La Al O O O La Al O O O La Al O O O La Al O O O La Al O O O La Al O O O La Al O O O La Al O O O La Al O O O La Al O O O La Al O O O La Al O O O La Al O O O La Al O O O La Al O O O La Al O O O La Al O O O La Al O O O La Al O O O La Al O O O La Al O O O La Al O O O La Al O O O La Al O O O La Al O O O La Al O O O La Al O O O La Al O O O La Al O O O La Al O O O La Al O O O La Al O O O La Al O O O La Al O O O La Al O O O La Al O O O La Al O O O La Al O O O La Al O O", "substrate_atoms": 160, "positions_from_the_learned_potential_A": [[0.3, 5.42, 7.02], [6.48, 1.49, 7.74], [1.76, 0.9, 8.11], [1.78, 3.17, 8.15], [6.46, 3.69, 8.27], [0.66, 6.6, 8.21], [4.33, 4.53, 8.57], [6.33, 7.99, 8.11], [3.59, 1.7, 9.15], [6.78, 5.78, 9.67], [3.14, 3.41, 9.21], [4.58, 6.67, 9.26], [2.24, 7.18, 8.78], [5.42, 0.47, 9.33], [4.22, 8.91, 9.72], [5.96, 2.58, 10.24], [2.55, 3.97, 10.75], [4.05, 6.58, 11.31], [1.68, 5.99, 11.47], [2.0, 8.64, 11.6], [4.26, 8.83, 11.94], [6.18, 2.99, 11.9], [2.87, 0.81, 12.1], [0.08, 4.54, 12.28], [0.01, 7.14, 12.56], [0.49, 1.87, 12.61], [0.65, 8.76, 12.76], [2.51, 2.92, 12.77], [4.77, 3.1, 12.97], [5.05, 5.7, 13.09], [2.73, 5.16, 13.31], [4.46, 7.79, 13.9], [4.46, 0.21, 14.37], [2.73, 2.84, 14.96], [5.05, 2.3, 15.18], [4.77, 4.9, 15.3], [2.51, 5.08, 15.5], [4.05, 8.29, 15.51], [0.49, 6.13, 15.66], [0.01, 0.86, 15.71], [6.79, 3.41, 16.19], [2.91, 7.19, 16.25], [6.16, 5.03, 16.4], [0.89, 8.24, 16.4], [5.44, 8.42, 16.6], [1.75, 1.97, 16.72], [4.07, 1.44, 16.94], [2.35, 4.07, 17.53], [5.75, 5.52, 18.01], [0.67, 8.16, 18.59], [5.15, 7.62, 18.81], [2.03, 1.17, 18.93], [4.29, 1.35, 19.13], [2.75, 4.56, 19.14], [6.31, 2.41, 19.29], [3.39, 6.18, 19.32], [3.4, 8.74, 19.97], [3.76, 3.4, 19.98], [0.66, 1.32, 20.06], [5.82, 4.48, 20.25], [1.34, 4.74, 20.18], [1.59, 7.22, 20.35], [6.11, 6.69, 20.6], [4.7, 0.57, 21.26], [1.13, 1.79, 21.69], [4.18, 4.94, 22.31], [2.09, 3.93, 22.2], [1.47, 6.31, 22.55], [5.79, 6.54, 22.77], [4.09, 0.76, 22.89], [3.81, 7.57, 23.29], [3.41, 2.35, 23.37], [2.89, 5.05, 24.81], [6.07, 8.71, 23.6], [2.53, 6.6, 23.9], [0.92, 0.61, 23.71], [5.42, 0.65, 24.08], [5.25, 3.67, 23.82], [6.67, 4.26, 22.36], [1.42, 7.39, 25.05], [3.7, 14.47, 7.02], [3.07, 10.54, 7.74], [5.16, 9.95, 8.11], [5.18, 12.21, 8.15], [3.06, 12.73, 8.27], [4.06, 15.65, 8.21], [0.92, 13.57, 8.57], [2.93, 17.04, 8.11], [0.19, 10.74, 9.15], [3.38, 14.82, 9.67], [6.55, 12.46, 9.21], [1.18, 15.72, 9.26], [5.64, 16.23, 8.78], [2.02, 9.51, 9.33], [0.81, 17.95, 9.72], [2.55, 11.63, 10.24], [5.95, 13.02, 10.75], [0.65, 15.63, 11.31], [5.08, 15.04, 11.47], [5.4, 17.69, 11.6], [0.86, 17.87, 11.94], [2.77, 12.04, 11.9], [6.28, 9.85, 12.1], [3.48, 13.59, 12.28], [3.41, 16.18, 12.56], [3.89, 10.91, 12.61], [4.05, 17.8, 12.76], [5.91, 11.97, 12.77], [1.37, 12.15, 12.97], [1.65, 14.74, 13.09], [6.13, 14.21, 13.31], [1.05, 16.84, 13.9], [1.05, 9.25, 14.37], [6.13, 11.88, 14.96], [1.65, 11.35, 15.18], [1.37, 13.94, 15.3], [5.91, 14.12, 15.5], [0.65, 17.33, 15.51], [3.89, 15.18, 15.66], [3.41, 9.91, 15.71], [3.39, 12.45, 16.19], [6.31, 16.23, 16.25], [2.75, 14.07, 16.4], [4.29, 17.28, 16.4], [2.03, 17.46, 16.6], [5.15, 11.02, 16.72], [0.67, 10.48, 16.94], [5.75, 13.11, 17.53], [2.35, 14.57, 18.01], [4.07, 17.2, 18.59], [1.75, 16.66, 18.81], [5.44, 10.22, 18.93], [0.89, 10.4, 19.13], [6.16, 13.61, 19.14], [2.91, 11.45, 19.29], [6.77, 15.23, 19.37], [0.01, 17.82, 19.73], [0.53, 12.52, 19.86], [4.05, 10.36, 20.0], [2.59, 13.55, 19.93], [4.81, 13.66, 20.27], [5.16, 16.44, 20.49], [2.75, 15.78, 20.54], [0.59, 9.24, 21.07], [4.33, 10.98, 21.57], [2.75, 13.52, 22.11], [4.91, 13.0, 22.53], [4.71, 15.41, 22.64], [2.29, 15.67, 22.59], [0.33, 9.76, 22.69], [0.16, 16.8, 22.44], [6.44, 11.37, 22.96], [0.33, 14.22, 23.38], [2.76, 17.74, 22.85], [6.19, 15.72, 23.65], [4.02, 9.8, 23.41], [1.9, 10.08, 23.31], [1.6, 12.32, 23.45], [3.74, 11.98, 24.2], [0.7, 16.58, 24.94], [3.33, 9.3, 43.38], [3.0, 11.35, 42.42], [2.1, 8.42, 42.32], [0.71, 9.76, 42.48], [0.77, 7.56, 41.18], [3.0, 9.01, 40.87], [0.79, 9.81, 39.69], [4.22, 9.83, 39.71], [3.11, 11.36, 39.72], [3.14, 9.11, 38.31], [0.86, 7.59, 38.43], [5.35, 8.32, 37.04], [1.95, 8.32, 37.04], [0.81, 9.83, 37.04], [0.81, 7.57, 35.71], [3.08, 9.08, 35.71], [0.81, 9.83, 34.38], [6.48, 6.81, 34.38], [5.35, 8.32, 34.38], [3.08, 9.08, 33.04], [0.81, 7.57, 33.05], [5.35, 8.32, 31.71], [1.95, 8.32, 31.71], [0.81, 9.83, 31.71], [0.82, 7.58, 30.36], [3.17, 9.09, 30.45], [0.83, 9.77, 29.06], [6.52, 6.76, 29.02], [5.36, 8.26, 28.94], [2.91, 9.13, 27.93], [0.86, 7.47, 27.64], [5.59, 8.25, 26.25], [2.21, 8.4, 26.38], [0.81, 9.82, 26.37], [3.61, 9.33, 25.49], [5.6, 6.29, 43.38], [5.27, 8.34, 42.42], [4.37, 5.41, 42.32], [2.98, 6.75, 42.48], [3.04, 4.54, 41.18], [5.27, 6.0, 40.87], [3.06, 6.79, 39.69], [6.49, 6.82, 39.71], [5.37, 8.34, 39.72], [5.41, 6.1, 38.31], [3.13, 4.58, 38.43], [0.81, 5.31, 37.04], [4.21, 5.31, 37.04], [3.08, 6.81, 37.04], [3.08, 4.55, 35.71], [5.35, 6.06, 35.71], [3.08, 6.81, 34.38], [1.95, 3.8, 34.38], [0.81, 5.31, 34.38], [5.35, 6.06, 33.04], [3.08, 4.55, 33.05], [0.81, 5.31, 31.71], [4.21, 5.31, 31.71], [3.08, 6.81, 31.71], [3.13, 4.51, 30.35], [5.36, 6.05, 30.36], [3.1, 6.83, 29.01], [1.93, 3.81, 29.05], [0.87, 5.3, 29.12], [5.52, 5.8, 27.67], [3.01, 4.58, 27.61], [0.81, 5.32, 26.36], [4.26, 5.34, 26.3], [3.48, 6.97, 26.61], [5.6, 5.82, 24.98], [3.33, 0.26, 43.38], [3.0, 2.31, 42.42], [2.1, 17.47, 42.32], [0.71, 0.72, 42.48], [0.77, 16.6, 41.18], [3.0, 18.06, 40.87], [0.79, 0.76, 39.69], [4.22, 0.79, 39.71], [3.11, 2.31, 39.72], [3.14, 0.07, 38.31], [0.86, 16.64, 38.43], [5.35, 17.37, 37.04], [1.95, 17.37, 37.04], [0.81, 0.79, 37.04], [0.81, 16.61, 35.71], [3.08, 0.03, 35.71], [0.81, 0.79, 34.38], [6.48, 15.86, 34.38], [5.35, 17.37, 34.38], [3.08, 0.03, 33.04], [0.81, 16.61, 33.05], [5.35, 17.37, 31.71], [1.95, 17.37, 31.71], [0.81, 0.79, 31.71], [0.82, 16.64, 30.37], [3.08, 0.06, 30.41], [0.78, 0.75, 29.05], [6.45, 15.89, 29.07], [5.34, 17.41, 29.06], [2.97, 18.05, 27.8], [0.78, 16.59, 27.72], [5.08, 17.45, 26.3], [1.82, 17.33, 26.35], [0.54, 0.71, 26.42], [2.86, 0.3, 25.3], [1.06, 3.27, 43.38], [0.73, 5.32, 42.42], [6.63, 2.4, 42.32], [5.25, 3.73, 42.48], [5.31, 1.53, 41.18], [0.73, 2.98, 40.87], [5.32, 3.78, 39.69], [1.95, 3.8, 39.71], [0.84, 5.33, 39.72], [0.87, 3.08, 38.31], [5.4, 1.56, 38.43], [3.08, 2.29, 37.04], [6.48, 2.29, 37.04], [5.35, 3.8, 37.04], [5.35, 1.54, 35.71], [0.81, 3.05, 35.71], [5.35, 3.8, 34.38], [4.21, 0.79, 34.38], [3.08, 2.29, 34.38], [0.81, 3.05, 33.04], [5.35, 1.54, 33.05], [3.08, 2.29, 31.71], [6.48, 2.29, 31.71], [5.35, 3.8, 31.71], [5.32, 1.58, 30.33], [0.8, 3.04, 30.37], [5.29, 3.8, 29.08], [4.15, 0.78, 29.03], [3.0, 2.29, 28.98], [0.69, 3.09, 27.67], [5.17, 1.53, 27.58], [2.85, 2.28, 26.34], [6.43, 2.3, 26.42], [5.01, 3.55, 26.11], [0.51, 2.84, 24.9], [5.6, 15.33, 43.38], [5.27, 17.38, 42.42], [4.37, 14.45, 42.32], [2.98, 15.79, 42.48], [3.04, 13.59, 41.18], [5.27, 15.04, 40.87], [3.06, 15.84, 39.69], [6.49, 15.86, 39.71], [5.37, 17.38, 39.72], [5.41, 15.14, 38.31], [3.13, 13.62, 38.43], [0.81, 14.35, 37.04], [4.21, 14.35, 37.04], [3.08, 15.86, 37.04], [3.08, 13.6, 35.71], [5.35, 15.11, 35.71], [3.08, 15.86, 34.38], [1.95, 12.84, 34.38], [0.81, 14.35, 34.38], [5.35, 15.11, 33.04], [3.08, 13.6, 33.05], [0.81, 14.35, 31.71], [4.21, 14.35, 31.71], [3.08, 15.86, 31.71], [3.11, 13.66, 30.34], [5.39, 15.13, 30.42], [3.01, 15.88, 29.06], [1.96, 12.85, 29.1], [0.81, 14.36, 29.06], [5.29, 15.14, 27.81], [3.02, 13.6, 27.6], [0.7, 14.44, 26.44], [4.29, 14.42, 26.5], [3.0, 15.78, 26.33], [5.33, 15.24, 25.2], [1.06, 12.32, 43.38], [0.73, 14.37, 42.42], [6.63, 11.44, 42.32], [5.25, 12.78, 42.48], [5.31, 10.57, 41.18], [0.73, 12.03, 40.87], [5.32, 12.82, 39.69], [1.95, 12.85, 39.71], [0.84, 14.37, 39.72], [0.87, 12.13, 38.31], [5.4, 10.61, 38.43], [3.08, 11.34, 37.04], [6.48, 11.34, 37.04], [5.35, 12.84, 37.04], [5.35, 10.58, 35.71], [0.81, 12.09, 35.71], [5.35, 12.84, 34.38], [4.21, 9.83, 34.38], [3.08, 11.34, 34.38], [0.81, 12.09, 33.04], [5.35, 10.58, 33.05], [3.08, 11.34, 31.71], [6.48, 11.34, 31.71], [5.35, 12.84, 31.71], [5.44, 10.56, 30.32], [0.89, 12.14, 30.49], [5.37, 12.84, 29.11], [4.24, 9.81, 29.03], [3.21, 11.41, 29.12], [0.77, 12.0, 27.99], [5.35, 10.51, 27.56], [3.14, 11.36, 26.48], [6.68, 11.42, 26.56], [5.38, 12.86, 26.5], [1.08, 12.34, 25.52]], "relaxed_positions_A": [[0.3, 5.42, 7.02], [6.48, 1.49, 7.74], [1.76, 0.9, 8.11], [1.78, 3.17, 8.15], [6.46, 3.69, 8.27], [0.66, 6.6, 8.21], [4.33, 4.53, 8.57], [6.33, 7.99, 8.11], [3.59, 1.7, 9.15], [6.78, 5.78, 9.67], [3.14, 3.41, 9.21], [4.58, 6.67, 9.26], [2.24, 7.18, 8.78], [5.42, 0.47, 9.33], [4.22, 8.91, 9.72], [5.96, 2.58, 10.24], [2.55, 3.97, 10.75], [4.05, 6.58, 11.31], [1.68, 5.99, 11.47], [2.0, 8.64, 11.6], [4.26, 8.83, 11.94], [6.18, 2.99, 11.9], [2.87, 0.81, 12.1], [0.08, 4.54, 12.28], [0.01, 7.14, 12.56], [0.49, 1.87, 12.61], [0.65, 8.76, 12.76], [2.51, 2.92, 12.77], [4.77, 3.1, 12.97], [5.05, 5.7, 13.09], [2.73, 5.16, 13.31], [4.46, 7.79, 13.9], [4.46, 0.21, 14.37], [2.73, 2.84, 14.96], [5.05, 2.3, 15.18], [4.77, 4.9, 15.3], [2.51, 5.08, 15.5], [4.05, 8.29, 15.51], [0.49, 6.13, 15.66], [0.01, 0.86, 15.71], [6.79, 3.41, 16.19], [2.91, 7.19, 16.25], [6.16, 5.03, 16.4], [0.89, 8.24, 16.4], [5.44, 8.42, 16.6], [1.75, 1.97, 16.72], [4.07, 1.44, 16.94], [2.35, 4.07, 17.53], [5.75, 5.52, 18.01], [0.67, 8.16, 18.59], [5.15, 7.62, 18.81], [2.03, 1.17, 18.93], [4.29, 1.35, 19.13], [2.75, 4.56, 19.14], [6.31, 2.41, 19.29], [3.38, 6.19, 19.31], [3.4, 8.74, 19.97], [3.78, 3.41, 19.96], [0.65, 1.32, 20.06], [5.83, 4.47, 20.21], [1.35, 4.73, 20.18], [1.58, 7.21, 20.36], [6.11, 6.68, 20.59], [4.69, 0.57, 21.26], [1.11, 1.78, 21.69], [4.1, 4.98, 22.38], [2.04, 3.93, 22.22], [1.43, 6.29, 22.56], [5.74, 6.53, 22.76], [4.08, 0.76, 22.89], [3.78, 7.58, 23.26], [3.4, 2.35, 23.36], [2.88, 5.05, 24.84], [6.05, 8.71, 23.59], [2.52, 6.59, 23.89], [0.92, 0.61, 23.71], [5.42, 0.67, 24.08], [5.21, 3.67, 23.81], [6.61, 4.26, 22.32], [1.43, 7.39, 25.05], [3.7, 14.47, 7.02], [3.07, 10.54, 7.74], [5.16, 9.95, 8.11], [5.18, 12.21, 8.15], [3.06, 12.73, 8.27], [4.06, 15.65, 8.21], [0.92, 13.57, 8.57], [2.93, 17.04, 8.11], [0.19, 10.74, 9.15], [3.38, 14.82, 9.67], [6.55, 12.46, 9.21], [1.18, 15.72, 9.26], [5.64, 16.23, 8.78], [2.02, 9.51, 9.33], [0.81, 17.95, 9.72], [2.55, 11.63, 10.24], [5.95, 13.02, 10.75], [0.65, 15.63, 11.31], [5.08, 15.04, 11.47], [5.4, 17.69, 11.6], [0.86, 17.87, 11.94], [2.77, 12.04, 11.9], [6.28, 9.85, 12.1], [3.48, 13.59, 12.28], [3.41, 16.18, 12.56], [3.89, 10.91, 12.61], [4.05, 17.8, 12.76], [5.91, 11.97, 12.77], [1.37, 12.15, 12.97], [1.65, 14.74, 13.09], [6.13, 14.21, 13.31], [1.05, 16.84, 13.9], [1.05, 9.25, 14.37], [6.13, 11.88, 14.96], [1.65, 11.35, 15.18], [1.37, 13.94, 15.3], [5.91, 14.12, 15.5], [0.65, 17.33, 15.51], [3.89, 15.18, 15.66], [3.41, 9.91, 15.71], [3.39, 12.45, 16.19], [6.31, 16.23, 16.25], [2.75, 14.07, 16.4], [4.29, 17.28, 16.4], [2.03, 17.46, 16.6], [5.15, 11.02, 16.72], [0.67, 10.48, 16.94], [5.75, 13.11, 17.53], [2.35, 14.57, 18.01], [4.07, 17.2, 18.59], [1.75, 16.66, 18.81], [5.44, 10.22, 18.93], [0.89, 10.4, 19.13], [6.16, 13.61, 19.14], [2.91, 11.45, 19.29], [6.78, 15.23, 19.37], [0.01, 17.81, 19.73], [0.53, 12.52, 19.85], [4.05, 10.36, 20.0], [2.59, 13.55, 19.93], [4.81, 13.68, 20.27], [5.16, 16.44, 20.5], [2.75, 15.79, 20.53], [0.57, 9.23, 21.06], [4.32, 10.99, 21.57], [2.75, 13.53, 22.11], [4.91, 13.0, 22.52], [4.73, 15.4, 22.64], [2.29, 15.67, 22.58], [0.32, 9.75, 22.69], [0.16, 16.8, 22.44], [6.43, 11.37, 22.96], [0.37, 14.24, 23.41], [2.76, 17.73, 22.86], [6.2, 15.72, 23.65], [4.01, 9.8, 23.4], [1.89, 10.08, 23.3], [1.59, 12.31, 23.44], [3.73, 11.99, 24.19], [0.68, 16.61, 24.95], [3.32, 9.31, 43.4], [2.99, 11.36, 42.44], [2.09, 8.43, 42.34], [0.71, 9.77, 42.51], [0.77, 7.56, 41.2], [3.0, 9.02, 40.89], [0.78, 9.81, 39.72], [4.21, 9.84, 39.73], [3.1, 11.36, 39.74], [3.13, 9.12, 38.33], [0.85, 7.6, 38.45], [5.34, 8.33, 37.07], [1.94, 8.33, 37.07], [0.81, 9.83, 37.07], [0.8, 7.57, 35.73], [3.07, 9.08, 35.73], [0.81, 9.83, 34.4], [6.48, 6.82, 34.4], [5.34, 8.33, 34.4], [3.07, 9.08, 33.07], [0.81, 7.57, 33.07], [5.34, 8.33, 31.73], [1.94, 8.33, 31.73], [0.81, 9.83, 31.73], [0.82, 7.59, 30.37], [3.16, 9.1, 30.47], [0.83, 9.78, 29.07], [6.52, 6.77, 29.03], [5.35, 8.26, 28.94], [2.9, 9.15, 27.93], [0.86, 7.47, 27.64], [5.61, 8.26, 26.23], [2.22, 8.4, 26.38], [0.8, 9.82, 26.37], [3.61, 9.33, 25.48], [5.59, 6.29, 43.4], [5.26, 8.34, 42.44], [4.36, 5.41, 42.34], [2.97, 6.75, 42.51], [3.04, 4.55, 41.2], [5.26, 6.0, 40.89], [3.05, 6.8, 39.72], [6.48, 6.82, 39.73], [5.37, 8.34, 39.74], [5.4, 6.1, 38.33], [3.12, 4.58, 38.45], [0.81, 5.31, 37.07], [4.21, 5.31, 37.07], [3.07, 6.82, 37.07], [3.07, 4.56, 35.73], [5.34, 6.07, 35.73], [3.07, 6.82, 34.4], [1.94, 3.8, 34.4], [0.81, 5.31, 34.4], [5.34, 6.07, 33.07], [3.07, 4.56, 33.07], [0.81, 5.31, 31.73], [4.21, 5.31, 31.73], [3.07, 6.82, 31.73], [3.13, 4.52, 30.37], [5.35, 6.06, 30.38], [3.11, 6.84, 29.02], [1.92, 3.82, 29.06], [0.87, 5.31, 29.14], [5.52, 5.8, 27.68], [3.01, 4.59, 27.62], [0.82, 5.33, 26.37], [4.25, 5.35, 26.3], [3.48, 6.99, 26.62], [5.59, 5.83, 24.98], [3.32, 0.26, 43.4], [2.99, 2.31, 42.44], [2.09, 17.47, 42.34], [0.71, 0.72, 42.51], [0.77, 16.61, 41.2], [3.0, 18.06, 40.89], [0.78, 0.77, 39.72], [4.21, 0.79, 39.73], [3.1, 2.32, 39.74], [3.13, 0.07, 38.33], [0.85, 16.64, 38.45], [5.34, 17.37, 37.07], [1.94, 17.37, 37.07], [0.81, 0.79, 37.07], [0.8, 16.62, 35.73], [3.07, 0.04, 35.73], [0.81, 0.79, 34.4], [6.48, 15.86, 34.4], [5.34, 17.37, 34.4], [3.07, 0.04, 33.07], [0.81, 16.62, 33.07], [5.34, 17.37, 31.73], [1.94, 17.37, 31.73], [0.81, 0.79, 31.73], [0.81, 16.65, 30.38], [3.07, 0.06, 30.42], [0.77, 0.76, 29.06], [6.45, 15.89, 29.07], [5.34, 17.42, 29.06], [2.97, 18.04, 27.8], [0.77, 16.6, 27.72], [5.1, 17.46, 26.31], [1.82, 17.34, 26.36], [0.53, 0.73, 26.44], [2.85, 0.32, 25.3], [1.06, 3.28, 43.4], [0.72, 5.33, 42.44], [6.63, 2.4, 42.34], [5.24, 3.74, 42.51], [5.3, 1.53, 41.2], [0.73, 2.99, 40.89], [5.32, 3.78, 39.72], [1.94, 3.81, 39.73], [0.83, 5.33, 39.74], [0.86, 3.09, 38.33], [5.39, 1.57, 38.45], [3.07, 2.3, 37.07], [6.48, 2.3, 37.07], [5.34, 3.8, 37.07], [5.34, 1.54, 35.73], [0.81, 3.05, 35.73], [5.34, 3.8, 34.4], [4.21, 0.79, 34.4], [3.07, 2.3, 34.4], [0.8, 3.05, 33.07], [5.34, 1.54, 33.07], [3.07, 2.3, 31.73], [6.48, 2.3, 31.73], [5.34, 3.8, 31.73], [5.32, 1.58, 30.34], [0.8, 3.04, 30.39], [5.28, 3.8, 29.09], [4.14, 0.79, 29.04], [2.98, 2.29, 28.99], [0.67, 3.11, 27.68], [5.15, 1.54, 27.57], [2.84, 2.31, 26.33], [6.43, 2.32, 26.42], [5.0, 3.56, 26.11], [0.51, 2.86, 24.91], [5.59, 15.34, 43.4], [5.26, 17.39, 42.44], [4.36, 14.46, 42.34], [2.97, 15.8, 42.51], [3.04, 13.59, 41.2], [5.26, 15.05, 40.89], [3.05, 15.84, 39.72], [6.48, 15.87, 39.73], [5.37, 17.39, 39.74], [5.4, 15.15, 38.33], [3.12, 13.63, 38.45], [0.81, 14.36, 37.07], [4.21, 14.36, 37.07], [3.07, 15.86, 37.07], [3.07, 13.6, 35.73], [5.34, 15.11, 35.73], [3.07, 15.86, 34.4], [1.94, 12.85, 34.4], [0.81, 14.36, 34.4], [5.34, 15.11, 33.07], [3.07, 13.6, 33.07], [0.81, 14.36, 31.73], [4.21, 14.36, 31.73], [3.07, 15.86, 31.73], [3.1, 13.67, 30.36], [5.37, 15.14, 30.43], [3.02, 15.88, 29.07], [1.96, 12.86, 29.11], [0.8, 14.37, 29.06], [5.28, 15.16, 27.81], [3.01, 13.61, 27.61], [0.7, 14.46, 26.42], [4.29, 14.44, 26.5], [2.99, 15.79, 26.31], [5.32, 15.25, 25.2], [1.06, 12.32, 43.4], [0.72, 14.37, 42.44], [6.63, 11.44, 42.34], [5.24, 12.78, 42.51], [5.3, 10.58, 41.2], [0.73, 12.03, 40.89], [5.32, 12.83, 39.72], [1.94, 12.85, 39.73], [0.83, 14.37, 39.74], [0.86, 12.13, 38.33], [5.39, 10.61, 38.45], [3.07, 11.34, 37.07], [6.48, 11.34, 37.07], [5.34, 12.85, 37.07], [5.34, 10.59, 35.73], [0.81, 12.1, 35.73], [5.34, 12.85, 34.4], [4.21, 9.83, 34.4], [3.07, 11.34, 34.4], [0.8, 12.09, 33.07], [5.34, 10.59, 33.07], [3.07, 11.34, 31.73], [6.48, 11.34, 31.73], [5.34, 12.85, 31.73], [5.44, 10.57, 30.33], [0.89, 12.15, 30.5], [5.37, 12.85, 29.12], [4.24, 9.81, 29.04], [3.21, 11.42, 29.13], [0.77, 12.0, 28.0], [5.35, 10.51, 27.56], [3.15, 11.37, 26.48], [6.68, 11.43, 26.56], [5.38, 12.87, 26.51], [1.07, 12.35, 25.51]], "largest_force_eV_per_A": 0.064}, "notes_on_the_results": {"warnings": ["LaAlO₃'s bare levels, and so the dipole, are those of its partly filled plane, and may be far from a real surface's. So may the line-up, where the crystals hardly bond.", "The joined cell has rearranged, moving an atom of O in Y₂GeO₅ by 2.4 Å, and another search could end elsewhere."]}, "run_times": ["structure search with the learned potential PET-MAD and D3 (370 atoms): 1,715 s on 16 vCPUs (AMD EPYC).", "r²SCAN+rVV10 potentials and edges of a bulk crystal in our DFT code, 2 runs (5 to 32 atoms): 4 to 24 s each on 16 vCPUs (AMD EPYC, Intel Xeon).", "HSE06 band edges of a bulk crystal in our DFT code (32 atoms): 8 s on 60 vCPUs (AMD EPYC).", "HSE06 band edges of a bulk crystal in our DFT code (5 atoms): 5 s on 16 vCPUs (AMD EPYC).", "r²SCAN+rVV10 relaxation of a slab in our DFT code (370 atoms): 1,762 s on 60 vCPUs (Intel Xeon).", "r²SCAN+rVV10 single point of a slab in our DFT code (370 atoms): 524 s on 60 vCPUs (Intel Xeon).", "r²SCAN+rVV10 relaxation of a slab in our DFT code, 2 runs (160 to 210 atoms): 245 to 500 s each on 16 vCPUs (AMD EPYC, Intel Xeon).", "r²SCAN+rVV10 single point of a slab in our DFT code, 2 runs (160 to 210 atoms): 155 to 413 s each on 16 vCPUs (AMD EPYC, Intel Xeon)."]}